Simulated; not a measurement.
{"series": "Paramagnetic pairs with B on a site of Si in orthorhombic Si₂N₂O, at the charge 0", "what_changes": "its partner (a small v is a vacancy)", "about": "These values are gathered from the members' own records, and the series may have further members that aren't given here. A pair of members is compared in the methods that have both. The methods disagree on it if two put it in opposite orders, each by more than any stated margin, and it's otherwise too close to tell if one is within that margin. Signs are counted likewise. A percentage is null where the mean size is within the margin. Agreement between methods doesn't show that they're right.", "quantities": [{"quantity": "the principal hyperfine coupling of ¹⁴N, for the shell and along the axis where it's largest in HSE06, in MHz", "methods_and_checks": ["These are calculated by DFT in VASP, in HSE06, a dielectric-dependent PBE0, r²SCAN and PBEsol, all at HSE06's static structure, with no spin–orbit coupling. Even in the hybrids, a small isotropic part can be off by tens of per cent or more for that reason, as each record's tests on radicals show. Each cell has one k-point. For the same spin density a coupling goes as 1/S. Against measured couplings, HSE06's median error in size was 7% for nuclei other than transition-metal guests' own, which passed our check, and 39% for those, which missed it: d³ and d⁵ ions were too small, and the d⁷ and d⁸ ions of Co, Ni and Cu too large."], "members": [{"member": "Al_Si, S = 1", "HSE06": 54.2, "DD-PBE0": 56.8, "r²SCAN": 59.9, "PBEsol": 34.2}, {"member": "N_O, S = 1", "HSE06": 45.9, "DD-PBE0": 48.2, "PBEsol": 35.5}, {"member": "v_O, S = 1/2", "HSE06": 37.3, "DD-PBE0": 37.4, "r²SCAN": 39.5, "PBEsol": 37.0}]}, {"quantity": "the principal hyperfine coupling of ¹⁷O, for the shell and along the axis where it's largest in HSE06, in MHz", "methods_and_checks": ["These are calculated by DFT in VASP, in HSE06, a dielectric-dependent PBE0, r²SCAN and PBEsol, all at HSE06's static structure, with no spin–orbit coupling. Even in the hybrids, a small isotropic part can be off by tens of per cent or more for that reason, as each record's tests on radicals show. Each cell has one k-point. For the same spin density a coupling goes as 1/S. Against measured couplings, HSE06's median error in size was 7% for nuclei other than transition-metal guests' own, which passed our check, and 39% for those, which missed it: d³ and d⁵ ions were too small, and the d⁷ and d⁸ ions of Co, Ni and Cu too large."], "members": [{"member": "Al_Si, S = 1", "HSE06": -21.0, "DD-PBE0": -21.7, "r²SCAN": -22.2, "PBEsol": -18.0}, {"member": "N_O, S = 1", "HSE06": -2.62, "DD-PBE0": -2.3, "r²SCAN": -3.63, "PBEsol": -4.16}, {"member": "v_O, S = 1/2", "HSE06": -6.15, "DD-PBE0": -5.93, "r²SCAN": -6.96, "PBEsol": -7.37}], "agreement": {"margin": 1.0, "all methods": {"on_each_member's_sign": {"agree": 3, "disagree": 0}, "on_each_pair's_order": {"agree": 3, "disagree": 0}}, "DD-PBE0 against HSE06": {"on_each_member's_sign": {"agree": 3, "disagree": 0}, "on_each_pair's_order": {"agree": 3, "disagree": 0}, "mean_difference": -0.0533, "mean_absolute_difference_as_percent_of_the_mean_size": 4.2, "mean_absolute_difference_in_changes_between_members_as_percent_of_their_mean_size": 5.5}, "r²SCAN against HSE06": {"on_each_member's_sign": {"agree": 3, "disagree": 0}, "on_each_pair's_order": {"agree": 3, "disagree": 0}, "mean_difference": -1.01, "mean_absolute_difference_as_percent_of_the_mean_size": 10.1, "mean_absolute_difference_in_changes_between_members_as_percent_of_their_mean_size": 2.1}, "PBEsol against HSE06": {"on_each_member's_sign": {"agree": 3, "disagree": 0}, "on_each_pair's_order": {"agree": 3, "disagree": 0}, "mean_difference": 0.08, "mean_absolute_difference_as_percent_of_the_mean_size": 19.3, "mean_absolute_difference_in_changes_between_members_as_percent_of_their_mean_size": 24.7}}}, {"quantity": "the principal hyperfine coupling of ²⁹Si, for the shell and along the axis where it's largest in HSE06, in MHz", "methods_and_checks": ["These are calculated by DFT in VASP, in HSE06, a dielectric-dependent PBE0, r²SCAN and PBEsol, all at HSE06's static structure, with no spin–orbit coupling. Even in the hybrids, a small isotropic part can be off by tens of per cent or more for that reason, as each record's tests on radicals show. Each cell has one k-point. For the same spin density a coupling goes as 1/S. Against measured couplings, HSE06's median error in size was 7% for nuclei other than transition-metal guests' own, which passed our check, and 39% for those, which missed it: d³ and d⁵ ions were too small, and the d⁷ and d⁸ ions of Co, Ni and Cu too large."], "members": [{"member": "Al_Si, S = 1", "HSE06": 14.8, "DD-PBE0": 15.6, "r²SCAN": 14.6, "PBEsol": 10.7}, {"member": "N_O, S = 1", "HSE06": 22.3, "DD-PBE0": 23.3, "r²SCAN": 24.0, "PBEsol": 18.9}, {"member": "v_O, S = 1/2", "HSE06": -984.0, "DD-PBE0": -993.0, "r²SCAN": -1000.0, "PBEsol": -942.0}], "agreement": {"margin": 1.0, "all methods": {"on_each_member's_sign": {"agree": 3, "disagree": 0}, "on_each_pair's_order": {"agree": 3, "disagree": 0}}, "DD-PBE0 against HSE06": {"on_each_member's_sign": {"agree": 3, "disagree": 0}, "on_each_pair's_order": {"agree": 3, "disagree": 0}, "mean_difference": -2.4, "mean_absolute_difference_as_percent_of_the_mean_size": 1.1, "mean_absolute_difference_in_changes_between_members_as_percent_of_their_mean_size": 1.0}, "r²SCAN against HSE06": {"on_each_member's_sign": {"agree": 3, "disagree": 0}, "on_each_pair's_order": {"agree": 3, "disagree": 0}, "mean_difference": -4.83, "mean_absolute_difference_as_percent_of_the_mean_size": 1.8, "mean_absolute_difference_in_changes_between_members_as_percent_of_their_mean_size": 1.8}, "PBEsol against HSE06": {"on_each_member's_sign": {"agree": 3, "disagree": 0}, "on_each_pair's_order": {"agree": 3, "disagree": 0}, "mean_difference": 11.5, "mean_absolute_difference_as_percent_of_the_mean_size": 4.8, "mean_absolute_difference_in_changes_between_members_as_percent_of_their_mean_size": 4.6}}}]}